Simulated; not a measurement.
{"series": "Slip in AlB2-type HfB2", "what_changes": "the fault or slip", "about": "These values are gathered from the members' own records, and the series may have further members that aren't given here. A pair of members is compared in the methods that have both. The methods disagree on it if two put it in opposite orders, each by more than any stated margin, and it's otherwise too close to tell if one is within that margin. Signs are counted likewise. A percentage is null where the mean size is within the margin. Agreement between methods doesn't show that they're right.", "quantities": [{"quantity": "the highest energy on the straight path, in mJ/m²", "methods_and_checks": ["r²SCAN relaxed a member in the DFT code, with plane waves and PAW, and any other functional is a single point on that structure, scaled to its own volume but for HSE06 and TASK. The energy of slip hasn't been checked against measurements."], "members": [{"member": "slip by 1/3[1 1 -2 -3] on (0 1 -1 1)", "r2SCAN": 4393.0, "PBEsol": 4459.0, "RPBE": 4040.0, "LDA": 4650.0}, {"member": "slip by 1/3[1 1 -2 0] on (0 0 0 1)", "r2SCAN": 3596.0, "PBEsol": 3719.0, "RPBE": 3318.0, "LDA": 3835.0}, {"member": "slip by 1/3[2 -1 -1 0] on (0 1 -1 1)", "r2SCAN": 4202.0, "PBEsol": 4377.0, "RPBE": 3870.0, "LDA": 4551.0}, {"member": "slip by [0 0 0 1] on (1 1 -2 0)", "r2SCAN": 3542.0, "PBEsol": 3761.0, "RPBE": 3275.0, "LDA": 3902.0}], "agreement": {"margin": 5.0, "all methods": {"on_each_member's_sign": {"agree": 4, "disagree": 0}, "on_each_pair's_order": {"agree": 5, "disagree": 1}}, "PBEsol against r2SCAN": {"on_each_member's_sign": {"agree": 4, "disagree": 0}, "on_each_pair's_order": {"agree": 5, "disagree": 1}, "mean_difference": 146.0, "mean_absolute_difference_as_percent_of_the_mean_size": 3.7, "mean_absolute_difference_in_changes_between_members_as_percent_of_their_mean_size": 16.2}, "RPBE against r2SCAN": {"on_each_member's_sign": {"agree": 4, "disagree": 0}, "on_each_pair's_order": {"agree": 6, "disagree": 0}, "mean_difference": -308.0, "mean_absolute_difference_as_percent_of_the_mean_size": 7.8, "mean_absolute_difference_in_changes_between_members_as_percent_of_their_mean_size": 9.9}, "LDA against r2SCAN": {"on_each_member's_sign": {"agree": 4, "disagree": 0}, "on_each_pair's_order": {"agree": 5, "disagree": 1}, "mean_difference": 301.0, "mean_absolute_difference_as_percent_of_the_mean_size": 7.7, "mean_absolute_difference_in_changes_between_members_as_percent_of_their_mean_size": 14.4}}}, {"quantity": "the highest energy on the path that relaxes sideways, in mJ/m²", "methods_and_checks": ["r²SCAN relaxed a member in the DFT code, with plane waves and PAW, and any other functional is a single point on that structure, scaled to its own volume but for HSE06 and TASK. The energy of slip hasn't been checked against measurements."], "members": [{"member": "slip by 1/3[1 1 -2 0] on (0 0 0 1)", "r2SCAN": 3089.0, "PBEsol": 3210.0, "RPBE": 2863.0, "LDA": 3308.0}, {"member": "slip by [0 0 0 1] on (1 1 -2 0)", "r2SCAN": 3468.0, "PBEsol": 3701.0, "RPBE": 3205.0, "LDA": 3840.0}], "agreement": {"margin": 5.0, "all methods": {"on_each_member's_sign": {"agree": 2, "disagree": 0}, "on_each_pair's_order": {"agree": 1, "disagree": 0}}, "PBEsol against r2SCAN": {"on_each_member's_sign": {"agree": 2, "disagree": 0}, "on_each_pair's_order": {"agree": 1, "disagree": 0}, "mean_difference": 177.0, "mean_absolute_difference_as_percent_of_the_mean_size": 5.4, "mean_absolute_difference_in_changes_between_members_as_percent_of_their_mean_size": 29.6}, "RPBE against r2SCAN": {"on_each_member's_sign": {"agree": 2, "disagree": 0}, "on_each_pair's_order": {"agree": 1, "disagree": 0}, "mean_difference": -244.0, "mean_absolute_difference_as_percent_of_the_mean_size": 7.5, "mean_absolute_difference_in_changes_between_members_as_percent_of_their_mean_size": 9.8}, "LDA against r2SCAN": {"on_each_member's_sign": {"agree": 2, "disagree": 0}, "on_each_pair's_order": {"agree": 1, "disagree": 0}, "mean_difference": 296.0, "mean_absolute_difference_as_percent_of_the_mean_size": 9.0, "mean_absolute_difference_in_changes_between_members_as_percent_of_their_mean_size": 40.4}}}]}